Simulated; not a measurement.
{"property": "how strain changes a point defect's energies", "host": "4H-SiC", "formula": "SiC", "defect": "Al on a site of Si paired with Cl on a site of C", "symbol": "Al_Si–Cl_C", "method": "Plane-wave PAW DFT, in a supercell of 400 sites with one k-point at Γ, Gaussian smearing of 0.01 eV and no symmetry, at 0 K and without vibrations, dispersion or spin–orbit coupling. Each charge starts from its own lowest site, structure and spin, which a search of many sites, rebonded shapes and random moves had found in r²SCAN and HSE06, without strain and with an older build. HSE06 relaxed the atoms to 0.005 eV/Å without strain, and to 0.01 at each strain of the series. DD-r²SCAN and r²SCAN each moved the atoms again, without strain. Each method has its own lattice and elastic constants, and its cutoff's middle is 390 eV in HSE06, 450 eV in DD-r²SCAN and 450 eV in r²SCAN. DD-r²SCAN is a dielectric-dependent global hybrid on r²SCAN, whose 15.1% of exact exchange is the inverse of r²SCAN's optical permittivity. G₀W₀ gives only the slope of the host's gap, on r²SCAN's orbitals and lattice and among 6×6×2 k-points. Each relaxed cell was searched for lower electronic states, with an open shell's net spin held. A strained one starts from the unstrained structure and magnetic order, so another form may come lower under strain. Dipoles come from the stress less the perfect supercell's, averaged over the defect's own symmetry. Charged formation energies have Kumagai and Oba's correction, with r²SCAN's static permittivity and its slope in the strain. Their dipoles take the band edge's own slope, in place of the program's estimated offset.", "known_error": "Against measurements, and as a share of their mean size, HSE06 missed the volumes of 12 dopants in Si, Ge, GaAs and diamond by 20% on average, the pressure shifts of 16 levels in Si, Ge, GaAs and InP by 19%, and the traceless dipoles of 6 defects in Si and diamond by 26%, with every clear sign right. Most of those levels' shifts are largely the band's own. No other host was checked, and so no oxide or nitride.", "definitions": "Strain and stress are positive in tension. The conventional cell's a lies along x and its b in the plane of x and y, and tensors are listed as xx, yy, zz, yz, xz and xy. The elastic dipole is minus the formation energy's slope in the strain, with the atoms' chemical potentials fixed. The relaxation volume is that energy's slope in the pressure, where 1 Å³ is 6.24 meV/GPa. It's the crystal's change of volume at a fixed number of sites. An atom's listed neighbours are only its nearest, and may leave out bonds that are over about a tenth longer. A charged defect's values depend on where its electrons go, and have the Fermi level tied to the valence band's top unless they name the conduction band. Where a strain splits either edge, dipoles and slopes take its mean, while the series takes the highest valence state and the lowest conduction one. Under biaxial strain the crystal is a film on the named plane with a free face, and under uniaxial stress a bar along the named direction with free sides, both by linear elasticity. Slopes are for the printed orientation under each equivalent plane or direction. The series takes at each sign the one that lowers the energy most, as if the defect could turn. Each charge is oriented and turned by itself, so the difference of two charges' printed slopes needn't be a level's. The values hold only for the printed form and its copies under the host's symmetry. Any form on an unlike site or along an unlike bond (basal instead of along c, or the reverse) wasn't strained, though it can lie close in energy and have slopes of the other sign.", "notes": ["By the search it can also take the charge -2 and -1, at which it wasn't strained."], "host_crystal": {"space_group": "P6_3mc", "a_b_c_Å": {"HSE06": [3.073, 3.073, 10.056], "DD-r²SCAN": [3.069, 3.069, 10.048], "r²SCAN": [3.078, 3.078, 10.077]}, "volume_per_atom_Å3": {"HSE06": 10.28, "DD-r²SCAN": 10.25, "r²SCAN": 10.33}, "bulk_modulus_GPa": {"HSE06": 233, "DD-r²SCAN": 235, "r²SCAN": 227}, "elastic_constants_in_HSE06_GPa": {"C11": 528, "C12": 115, "C13": 58, "C33": 577, "C44": 171, "C66": 207}, "band_gap_eV": {"HSE06": 3.15, "DD-r²SCAN": 3.51, "r²SCAN": 2.61}, "gap_under_pressure_meV_per_GPa": {"HSE06": 2.4, "DD-r²SCAN": 3.0, "r²SCAN": 2.2, "G₀W₀": 4.4}, "dipole_to_add_per_unit_charge_for_the_conduction_band_in_HSE06_eV": [-2.6, -2.6, 6.7, 0.0, 0.0, 0.0]}, "states": [{"charge": 2, "net_spin_μB": 0, "structure_in_HSE06": {"point_group_within_0.1_Å": "3m", "in_words": "One Al has 3 C at 1.91 Å and 1 Cl at 2.40 Å, and lies 0.58 Å from a site of Si, which in the perfect crystal has 4 neighbours at a mean 1.88 Å. One Cl has 3 Si at 2.27 Å and 1 Al at 2.40 Å, and lies on a site of C, which in the perfect crystal has 4 neighbours at a mean 1.88 Å. The host's other largest moves are Si by 0.37 Å, Si by 0.37 Å and Si by 0.37 Å.", "nearest_atoms_Å": ["Al 0.00 0.00 -1.20", "Cl 0.00 0.00 1.20", "C -1.65 0.95 -1.30", "C 0.00 -1.90 -1.30", "C 1.65 0.95 -1.30", "Si 1.84 -1.06 2.00", "Si 0.00 2.12 2.00", "Si -1.84 -1.06 2.00"]}, "Bader_charges_and_volumes_in_HSE06": "Al +2.39 e and 3.9 Å³; Cl -0.95 e and 18.6 Å³; the perfect host's C -2.87 e and 16.3 Å³; the perfect host's Si +2.87 e and 4.3 Å³", "elastic_dipole_eV": {"HSE06": [23.4, 23.4, 7.6, 0.0, 0.0, 0.0], "DD-r²SCAN": [23.7, 23.7, 7.2, 0.0, 0.0, 0.0], "r²SCAN": [23.6, 23.6, 7.2, 0.0, 0.0, 0.0]}, "relaxation_volume_Å3": {"HSE06": 12.4, "DD-r²SCAN": 12.4, "r²SCAN": 12.8}, "relaxation_volume_with_the_Fermi_level_at_the_conduction_band_Å3": {"HSE06": 13.2, "DD-r²SCAN": 13.3, "r²SCAN": 13.5}, "slopes_of_the_formation_energy": {"meV_per_%_of_biaxial_strain": {"(0 0 1)": {"HSE06": -453, "DD-r²SCAN": -462, "r²SCAN": -460}}, "meV_per_%_of_strain_under_uniaxial_stress": {"[1 0 0], [1 1 0], [0 1 0]": {"HSE06": -179, "DD-r²SCAN": -184, "r²SCAN": -184}}}}, {"charge": 1, "net_spin_μB": 1, "structure_in_HSE06": {"point_group_within_0.04_Å": "m", "in_words": "One Al has 3 C at 1.91 Å and 1 Cl at 2.30 Å, and lies 0.37 Å from a site of Si, which in the perfect crystal has 4 neighbours at a mean 1.89 Å. One Cl has 2 Si at 2.23 Å, 1 Al at 2.30 Å and 1 Si at 2.48 Å, and lies on a site of C, which in the perfect crystal has 4 neighbours at a mean 1.88 Å. The host's other largest moves are Si by 0.61 Å, Si by 0.36 Å and Si by 0.36 Å. The largest moments, in μB, are 0.24 on Si.", "nearest_atoms_Å": ["Al 0.00 0.00 -1.15", "Cl 0.00 0.00 1.15", "C 1.63 -0.94 -1.45", "C -1.63 -0.94 -1.45", "C 0.00 1.88 -1.45", "Si 1.83 -1.07 1.85", "Si -1.83 -1.07 1.85", "Si 0.00 2.35 1.94"]}, "Bader_charges_and_volumes_in_HSE06": "Al +2.37 e and 4.1 Å³; Cl -0.94 e and 18.8 Å³", "elastic_dipole_eV": {"HSE06": [22.4, 24.8, 12.6, 0.3, 0.0, 0.0], "DD-r²SCAN": [22.6, 25.0, 12.8, 0.3, 0.0, 0.0], "r²SCAN": [22.4, 24.8, 12.3, 0.2, 0.0, 0.0]}, "relaxation_volume_Å3": {"HSE06": 13.7, "DD-r²SCAN": 13.7, "r²SCAN": 14.0}, "relaxation_volume_with_the_Fermi_level_at_the_conduction_band_Å3": {"HSE06": 14.1, "DD-r²SCAN": 14.2, "r²SCAN": 14.3}, "slopes_of_the_formation_energy": {"meV_per_%_of_biaxial_strain": {"(0 0 1)": {"HSE06": -447, "DD-r²SCAN": -453, "r²SCAN": -450}}, "meV_per_%_of_strain_under_uniaxial_stress": {"[1 0 0]": {"HSE06": -162, "DD-r²SCAN": -166, "r²SCAN": -166}, "[1 1 0], [0 1 0]": {"HSE06": -184, "DD-r²SCAN": -188, "r²SCAN": -187}}}}, {"charge": 0, "net_spin_μB": 0, "structure_in_HSE06": {"point_group_within_0.1_Å": "m", "in_words": "One Al has 3 C at 1.91 Å and 1 Cl at 2.29 Å, and lies 0.34 Å from a site of Si, which in the perfect crystal has 4 neighbours at a mean 1.89 Å. One Cl has 2 Si at 2.23 Å, 1 Al at 2.29 Å and 1 Si at 2.58 Å, and lies on a site of C, which in the perfect crystal has 4 neighbours at a mean 1.88 Å. The host's other largest moves are Si by 0.73 Å, Si by 0.36 Å and Si by 0.36 Å.", "nearest_atoms_Å": ["Al 0.00 0.00 -1.14", "Cl 0.00 0.00 1.14", "C 0.00 1.88 -1.48", "C 1.63 -0.95 -1.48", "C -1.63 -0.95 -1.48", "Si 1.83 -1.07 1.82", "Si -1.83 -1.07 1.82", "Si 0.00 2.46 1.96"]}, "Bader_charges_and_volumes_in_HSE06": "Al +2.37 e and 4.1 Å³; Cl -0.94 e and 18.8 Å³", "elastic_dipole_eV": {"HSE06": [21.5, 26.4, 15.5, 0.6, 0.0, 0.0], "DD-r²SCAN": [21.6, 26.7, 15.8, 0.7, 0.0, 0.0], "r²SCAN": [21.5, 26.1, 15.0, 0.6, 0.0, 0.0]}, "relaxation_volume_Å3": {"HSE06": 14.5, "DD-r²SCAN": 14.6, "r²SCAN": 14.7}, "slopes_of_the_formation_energy": {"meV_per_%_of_biaxial_strain": {"(0 0 1)": {"HSE06": -448, "DD-r²SCAN": -455, "r²SCAN": -449}}, "meV_per_%_of_strain_under_uniaxial_stress": {"[1 0 0]": {"HSE06": -148, "DD-r²SCAN": -151, "r²SCAN": -152}, "[1 1 0], [0 1 0]": {"HSE06": -192, "DD-r²SCAN": -196, "r²SCAN": -194}}}}], "levels": [{"transition": "(+2/+1)", "notes": ["These charges' lowest forms are different centres, on unlike sites, along unlike axes or with their parts exchanged. So this level and its shifts hold only if the defect can move from one to the other."], "above_the_valence_band_eV": {"HSE06": 2.14, "DD-r²SCAN": 2.24, "r²SCAN": 1.64}, "growth_of_its_distance_from_the_valence_band_meV_per_GPa": {"HSE06": 8, "DD-r²SCAN": 8, "r²SCAN": 7}, "growth_of_its_distance_from_the_conduction_band_meV_per_GPa": {"HSE06": -6, "DD-r²SCAN": -5, "r²SCAN": -5}}, {"transition": "(+1/0)", "above_the_valence_band_eV": {"HSE06": 2.43, "DD-r²SCAN": 2.62, "r²SCAN": 1.99}, "growth_of_its_distance_from_the_valence_band_meV_per_GPa": {"HSE06": 5, "DD-r²SCAN": 5, "r²SCAN": 5}, "growth_of_its_distance_from_the_conduction_band_meV_per_GPa": {"HSE06": -3, "DD-r²SCAN": -2, "r²SCAN": -2}}], "agreement_of_the_methods": "Each of the defect's volumes and slopes has 3 methods. Of the 16 that aren't close to zero, they agree on every sign, and their range is a median 2% of the largest size. They agree on the order of the charges' volumes.", "series_in_HSE06": {"hydrostatic_pressure": {"volume_change_%": [-1.5, 0.0, 1.5], "pressure_GPa": [3.6, 0.0, -3.38], "band_gap_eV": [3.154, 3.146, 3.137], "charge_+2": {"change_in_formation_energy_meV": [272, 0, -269], "the_same_at_the_conduction_band_meV": [289, 0, -287], "mean_distance_from_Al_to_its_3_nearest_C_Å": [1.897, 1.907, 1.916], "mean_distance_from_Cl_to_its_3_nearest_Si_Å": [2.259, 2.271, 2.283]}, "charge_+1": {"change_in_formation_energy_meV": [301, 0, -297], "the_same_at_the_conduction_band_meV": [309, 0, -306], "mean_distance_from_Al_to_its_3_nearest_C_Å": [1.899, 1.908, 1.918], "mean_distance_from_Cl_to_its_3_nearest_Si_Å": [2.301, 2.314, 2.328]}, "charge_0": {"change_in_formation_energy_meV": [318, 0, -314], "mean_distance_from_Al_to_its_3_nearest_C_Å": [1.902, 1.911, 1.921], "mean_distance_from_Cl_to_its_2_nearest_Si_Å": [2.214, 2.225, 2.236]}, "(+2/+1)_between_different_centres_above_the_valence_band_eV": [2.166, 2.138, 2.11], "(+1/0)_above_the_valence_band_eV": [2.448, 2.43, 2.412]}, "biaxial_strain_on_(0 0 1)": {"strain_%": [-2.0, -1.0, 0.0, 1.0, 2.0], "stress_GPa": [-13.71, -6.58, 0.0, 6.06, 11.62], "volume_change_per_unit_strain": 1.8, "band_gap_eV": [2.986, 3.073, 3.146, 3.145, 3.042], "rise_of_the_valence_top_beyond_its_mean_slope_meV": [14, 3, 0, 62, 158], "charge_+2": {"change_in_formation_energy_meV": [938, 461, 0, -329, -588], "the_same_at_the_conduction_band_meV": [619, 315, 0, -331, -796], "mean_distance_from_Al_to_its_3_nearest_C_Å": [1.872, 1.889, 1.907, 1.924, 1.943], "mean_distance_from_Cl_to_its_3_nearest_Si_Å": [2.232, 2.25, 2.271, 2.292, 2.313]}, "charge_+1": {"change_in_formation_energy_meV": [894, 447, 0, -388, -749], "the_same_at_the_conduction_band_meV": [734, 374, 0, -389, -853], "mean_distance_from_Al_to_its_3_nearest_C_Å": [1.876, 1.892, 1.908, 1.925, 1.942], "mean_distance_from_Cl_to_its_3_nearest_Si_Å": [2.272, 2.293, 2.314, 2.336, 2.358]}, "charge_0": {"change_in_formation_energy_meV": [866, 441, 0, -455, -921], "mean_distance_from_Al_to_its_3_nearest_C_Å": [1.879, 1.895, 1.911, 1.928, 1.945], "mean_distance_from_Cl_to_its_2_nearest_Si_Å": [2.19, 2.207, 2.225, 2.244, 2.263]}, "(+2/+1)_between_different_centres_above_the_valence_band_eV": [2.093, 2.124, 2.138, 2.078, 1.977], "(+1/0)_above_the_valence_band_eV": [2.402, 2.424, 2.43, 2.364, 2.258]}, "uniaxial_stress_along_[1 0 0]_unless_another_is_named": {"strain_%": [-1.0, 0.0, 1.0], "stress_GPa": [-5.12, 0.0, 4.87], "volume_change_per_unit_strain": 0.71, "band_gap_eV": [3.04, 3.146, 3.068], "rise_of_the_valence_top_beyond_its_mean_slope_meV": [55, 0, 50], "charge_+2": {"change_in_formation_energy_meV": [286, 0, -84], "the_same_at_the_conduction_band_meV": [74, 0, -239], "mean_distance_from_Al_to_its_3_nearest_C_Å": [1.9, 1.907, 1.914], "mean_distance_from_Cl_to_its_3_nearest_Si_Å": [2.263, 2.271, 2.279]}, "charge_+1": {"direction": ["[1 0 0]", null, "[1 1 0]"], "change_in_formation_energy_meV": [213, 0, -141], "the_same_at_the_conduction_band_meV": [107, 0, -219], "mean_distance_from_Al_to_its_3_nearest_C_Å": [1.902, 1.908, 1.915], "mean_distance_from_Cl_to_its_3_nearest_Si_Å": [2.306, 2.314, 2.323]}, "charge_0": {"direction": ["[1 0 0]", null, "[1 1 0]"], "change_in_formation_energy_meV": [142, 0, -201], "mean_distance_from_Al_to_its_3_nearest_C_Å": [1.905, 1.911, 1.918], "mean_distance_from_Cl_to_its_2_nearest_Si_Å": [2.213, 2.225, 2.23]}, "(+2/+1)_between_different_centres_above_the_valence_band_eV": [2.064, 2.138, 2.08], "(+1/0)_above_the_valence_band_eV": [2.359, 2.43, 2.37]}}, "run_times": ["HSE06 relaxation and search for lower states of the perfect supercell, in the DFT code (400 atoms): 36 s on one H200.", "HSE06 relaxation and search for lower states, in the DFT code, 3 runs (400 atoms): 33 to 39 s each on one H100.", "HSE06 relaxations and searches for lower states under strain of the perfect supercell, in the DFT code, 3 runs (400 atoms): 63 to 113 s each on one H200.", "HSE06 relaxations and searches for lower states under strain, in the DFT code, 3 runs (400 atoms): 201 to 231 s each on one H100.", "HSE06 relaxations and searches for lower states under strain of the perfect supercell, in the DFT code (400 atoms): 61 s on one H100.", "DD-r²SCAN relaxation and search for lower states of the perfect supercell, in the DFT code (400 atoms): 45 s on one H100.", "DD-r²SCAN relaxation and search for lower states, in the DFT code, 3 runs (400 atoms): 50 to 72 s each on one H100.", "r²SCAN relaxation and search for lower states of the perfect supercell, in the DFT code (400 atoms): 122 s on 16 vCPUs (AMD EPYC).", "r²SCAN relaxation and search for lower states, in the DFT code, 3 runs (400 atoms): 190 to 364 s each on 16 vCPUs (AMD EPYC 9755, Intel Xeon 6975P-C)."]}